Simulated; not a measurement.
{"formula": "Sr2Ca3Sb4", "space_group": "P2_1/c", "property": "surface energy and band edges", "of": {"face": "(0 0 1)", "termination": "half a plane of Ca, with Sr at 0.37 Å beneath it as cut"}, "method": {"name": "r²SCAN+rVV10 on a slab", "program": "dft"}, "notes": ["The cut leaves half of one plane on each side, and a face that ends in a whole plane can have very different values.", "The slab is bare and stoichiometric. A learned potential (PET-OMat) chose its cut and starting positions, from which r²SCAN+rVV10 relaxed it, with its middle held.", "The values leave out spin–orbit coupling."], "caution": "Some of these results are doubtful; see the notes after them.", "values": {"surface_energy_J_per_m2": null, "ionisation_energy_eV": null, "electron_affinity_eV": null}, "structure": {"cell": {"a": 8.905, "b": 8.387, "c": 8.32, "beta": 112.99}, "sites": [["Sr", "4e", 0.3175, 0.186, 0.4519], ["Ca", "2a", 0, 0, 0], ["Ca", "4e", 0.277, 0.6522, 0.2826], ["Sb", "4e", 0.0053, 0.1234, 0.623], ["Sb", "4e", 0.4012, 0.5405, 0.6766]], "relaxed_in": "r²SCAN+rVV10", "starting_structure": "a guess, made by putting other elements into another crystal's structure, and relaxing or resizing it with learned potentials", "slab": {"atoms": 108, "thickness_A": 23.0, "surface_cell": {"a": 8.91, "b": 16.77, "gamma": 90.0}}}, "ground_state": {"method": "r²SCAN+rVV10", "program": "dft", "energy_above_hull_meV_per_atom": 0, "magnetic_order": "none"}, "notes_on_the_results": {"notes": ["More than 3.5 Å below the face, neighbouring atoms move 0.5 Å against each other as the slab relaxes, so it may no longer be a piece of this crystal. So its figures are unreliable, and none is given as a value.", "The cut breaks 9.4 Ca–Sb (3.16 to 3.34 Å), 8.0 Sr–Sb (3.36 to 3.62 Å) and 1.3 Sb–Sb (2.89 Å) bonds per nm², besides 4.0 Sr–Ca (3.68 to 4.00 Å) and 1.3 Ca–Ca (3.80 Å) contacts, for the two new faces together.", "The remaining notes are on the crystal's structure and ground state.", "In r²SCAN+rVV10, a gap as narrow as this crystal's is often half the real one, or less."], "on_the_method": {"known_error": "None applies, since it gives no value."}}, "run_times": {"this_property": ["The learned potential PET-OMat, first guess at the structure, which DFT may not use (18 atoms): 10 s on 4 vCPUs (AMD EPYC).", "The learned potential PET-OMat, screening and relaxations of candidate slabs, 3 runs (at most 128 atoms): from 67 s (1 face) to 5.1 min (15 faces) on 16 vCPUs, summing to 7.9 min.", "r²SCAN+rVV10 relaxation in a fixed cell, 9 runs (cell with vacuum): from 35 s (36 atoms, 9 k-points, 4 steps) to 19 min (108 atoms, 15 k-points, 9 steps) on 16 vCPUs (Intel Xeon), summing to 38 min.", "r²SCAN+rVV10 single point, 17 runs: from 17 s (18 atoms, 80 k-points) to 9.0 min (108 atoms, 28 k-points, cell with vacuum) on 16 vCPUs (Intel Xeon), summing to 40 min.", "r²SCAN+rVV10 single point with band energies, 6 runs: from 14 s (18 atoms, 36 k-points, bands at 1 k-point) to 14 min (108 atoms, 28 k-points, bands at 17 k-points, cell with vacuum) on 16 vCPUs (Intel Xeon), summing to 27 min.", "HSE06 single point with band energies (18 atoms, 36 k-points, bands at 6 k-points): 50 s on 32 vCPUs (Intel Xeon).", "HSE06 single point with band energies, 5 runs (18 atoms, 36 k-points): from 50 s (bands at 8 k-points) to 91 s (bands at 17 k-points) on 32 vCPUs (AMD EPYC), summing to 6.0 min.", "HSE06 single point, 2 runs (36 atoms, 4 k-points, cell with vacuum): 93 s to 3.2 min each on 16 vCPUs (Intel Xeon).", "Together these used 35 vCPU-hours.", "These runs were for 4 cuts of its faces together."]}}